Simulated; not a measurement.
{"property": "binding of a point defect to a dislocation", "host": "Ir", "host_structure": "fcc", "dislocation": "1/2⟨110⟩ 60° dislocation", "burgers_vector": "1/2⟨110⟩, 2.71 Å long", "line": "⟨110⟩", "glide_plane": "{111}", "defect": "interstitial He", "series": ["Interstitials at the 1/2⟨110⟩ 60° dislocation in Ir, by defect", "Interstitial He at the dislocations of Ir, by dislocation", "Interstitial He at the 1/2⟨110⟩ 60° dislocation in fcc elements, by host"], "definition": "The defect's energy in the perfect crystal less that at its best place found at the core, each over the same cell without it, so that a positive value means attraction. The defect is defined by the atoms added and removed, and may take any shape.", "cell": "A periodic cell of 630 atoms, 8.1 Å long along the line, has two straight dislocations of opposite sign. Each lies 24 Å from the nearest other, and the cell was strained to cancel its mean normal stresses across the line, which leaves shear stresses of up to 2.5 GPa. Like dislocations repeat every 41 Å on a glide plane, which makes a split or spread core narrower than a lone one. One dislocation takes the defect.", "method": "Plane-wave PAW DFT in our DFT code, at 0 K, with no vibrations or spin–orbit coupling. Every run has a cutoff of 330 eV (the middle of its fade, and below the program's default for many elements), with our DFT code's larger frozen core for Ir, and Gaussian smearing of 0.25 eV. PBEsol relaxed the structures, at its own lattice. The values in r²SCAN and RPBE are single points on those, scaled to each one's own volume. Each supercell's energy follows our DFT code's search for lower electronic states, magnetic ones included. The reference is a perfect supercell of 243 atoms with the same length along the line. Forces are under 0.02 eV/Å, with the atoms over 11 Å across the line from the defect held, on a 1×1×2 k-mesh that is shifted by a quarter step. Half-shifted meshes of 2×3×8 and 3×3×8 in the two cells, run from the same moments with no new search, change PBEsol's binding by +0.07 eV, which is added to each method's value. They also decide between places within 0.08 eV.", "search": "At the core the learned potential PET-MAD made 72 relaxations, from unlike hollows and other places and from random leaps. DFT relaxed 3 structures: the lowest of those. The perfect crystal was searched likewise, with 3 in DFT.", "known_errors": "This kind of calculation narrowly missed its check against measurements. r²SCAN gave 9 of 13 bindings within a factor of 1.5 (median error 18%), while H in Al, N in Fe, O in Ta and Ag in Al were 36 to 70% too weak. Differences between like cases had 13 of 16 signs right, but a median error of 53%, where 50% was allowed. That covers only the hosts Al, Fe, Ni, Cu, Ag, Ta and W. In a test with embedded-atom potentials, this cell bound a vacancy 15% more strongly in Al and 26% more strongly in Cu than a cell over twice as wide. In 5 DFT repeats, a line at least half as long again changed the binding by 0.015 eV (3%) on average. In 11 random cases, a search twice as wide and from another seed changed none by over 0.03 eV (3%). On nine bindings in Al, Cu, Mo and W, eight of them in smaller cells, r²SCAN in VASP differed by 0.012 eV (2%) on average, and by at most 0.035 eV (9%). On 27 in Al, Nb and Ta it differed by 0.029 eV (4%) on average, and most for Fe, whose moments differed too: by 0.12 eV (14%) in Ta, and by 0.23 eV in Nb, where our DFT code found no binding. In 58 tests of r²SCAN, PBEsol and RPBE on small cells, these settings gave forces within 0.5% of those at 600 eV with the default cores.", "binding_energy_eV": {"PBEsol": 2.81, "r²SCAN": 3.07, "RPBE": 2.88}, "agreement": "All find attraction. They span 0.26 eV, or 9% of their mean size.", "by_place": {"about": "PBEsol's binding at each unlike place that it relaxed, on the relaxations' mesh, plus the finer meshes' change of the best place's binding. So the other rows can be 0.1 eV off.", "columns": ["x from the core's middle (Å)", "y", "the clean site's volume (% over the crystal's)", "nearest atoms", "binding (eV)"], "rows": [[-2.3, 1.3, 5.2, "2 Ir at 1.86–1.98 Å", 2.81], [-4.6, 1.3, 3.6, "2 Ir at 1.79–2.02 Å", 2.66]]}, "structures_in_PBEsol": {"about": "Of the main states. Atoms are given in Å from the guest, with z along the line, and at the core y normal to {111}. The crystal's nearest neighbours are 2.71 Å apart. An interstitial's clean site is the six nearest atoms of the clean cell. A Löwdin charge depends on its basis, and suits only a comparison of the two places.", "clean_core": {"atoms_unlike_the_crystal's_by_common_neighbour_analysis_in_2.71_ang_of_line": {"hcp": 7, "other": 3}}, "at_the_core": {"ang_from_the_core's_middle": 2.7, "side": "away from the extra half-plane (stretched)", "clean_site's_Voronoi_volume_percent_over_the_crystal's": 5.2, "nearest_atoms": "2 Ir at 1.86–1.98 Å", "host_atoms_that_moved_over_0.3_bonds": 0, "Lowdin_charge_e": 0.12, "moment_added_to_the_cell_muB": 0.0, "atoms": ["He 0.00 0.00 0.00", "Ir -1.68 -0.06 0.79", "Ir 1.89 -0.03 -0.61", "Ir 0.71 2.21 0.93", "Ir -1.52 -0.04 -2.03", "Ir 1.13 -2.26 0.59", "Ir -1.12 -2.29 -0.72", "Ir 1.68 0.02 2.14", "Ir 0.57 2.07 -1.80", "Ir -1.89 2.22 -0.53", "Ir -1.10 -2.28 1.97", "Ir 1.09 -2.22 -2.07", "Ir -0.86 0.02 3.42", "Ir -1.91 2.19 2.20", "Ir 1.59 0.01 -3.29", "Ir 3.17 2.24 -0.39", "Ir -3.86 0.12 -0.65", "Ir -3.35 -2.14 0.67"]}, "in_the_perfect_crystal": {"nearest_atoms": "3 Ir at 1.73–2.16 Å", "host_atoms_that_moved_over_0.3_bonds": 0, "Lowdin_charge_e": 0.2, "moment_added_to_the_cell_muB": 0.0, "atoms": ["He 0.00 0.00 0.00", "Ir 0.96 1.28 0.68", "Ir -0.88 -1.33 0.68", "Ir -1.64 1.16 -0.79", "Ir 1.69 -1.19 -0.78", "Ir -0.76 -1.14 -2.11", "Ir 0.82 1.10 -2.11", "Ir -1.53 1.08 1.95", "Ir 1.59 -1.12 1.95", "Ir -3.12 -1.13 -0.74", "Ir 0.03 3.32 -0.74", "Ir 0.03 -3.36 -0.74", "Ir 3.18 1.09 -0.75", "Ir -0.75 -1.13 3.33", "Ir 0.81 1.09 3.33", "Ir -3.14 -1.13 1.99", "Ir 0.02 3.34 1.99", "Ir 3.20 1.09 1.99", "Ir 0.04 -3.38 1.99", "Ir -1.53 1.08 -3.45", "Ir 1.59 -1.12 -3.45"]}}, "run_times": ["PBEsol relaxation of the host alone in the dipole's cell, with a search for lower electronic states, in our DFT code (630 atoms): 256 s on one H200.", "a search of a defect's sites and shapes, with the learned potential PET-MAD, 2 runs (243 to 630 atoms): 400 to 548 s each on 16 vCPUs (AMD EPYC, Intel Xeon).", "PBEsol relaxation of the defect in the dipole's cell, with a search for lower electronic states, in our DFT code, 2 runs (631 atoms): 220 to 238 s each on one H100.", "PBEsol relaxation of the defect in the dipole's cell, with a search for lower electronic states, in our DFT code (631 atoms): 211 s on one H200.", "PBEsol single point of the host alone in the dipole's cell, on a finer mesh, in our DFT code (630 atoms): 369 s on one H200.", "PBEsol single point of the defect in the dipole's cell, on a finer mesh, in our DFT code (631 atoms): 979 s on one H100.", "r²SCAN single point of the defect in the dipole's cell, with a search for lower electronic states, in our DFT code (631 atoms): 299 s on one H100.", "r²SCAN single point of the host alone in the dipole's cell, with a search for lower electronic states, in our DFT code (630 atoms): 294 s on one H200.", "RPBE single point of the defect in the dipole's cell, with a search for lower electronic states, in our DFT code (631 atoms): 178 s on one H100.", "RPBE single point of the host alone in the dipole's cell, with a search for lower electronic states, in our DFT code (630 atoms): 198 s on one H200.", "PBEsol relaxation of the host alone in the perfect supercell, with a search for lower electronic states, in our DFT code (243 atoms): 751 s on 16 vCPUs (AMD EPYC).", "PBEsol relaxation of the defect in the perfect supercell, with a search for lower electronic states, in our DFT code, 3 runs (244 atoms): 913 to 1,039 s each on 16 vCPUs (AMD EPYC).", "PBEsol single point of the host alone in the perfect supercell, on a finer mesh, in our DFT code (243 atoms): 41 s on one H200.", "PBEsol single point of the defect in the perfect supercell, on a finer mesh, in our DFT code (244 atoms): 41 s on one H200.", "r²SCAN single point of the defect in the perfect supercell, with a search for lower electronic states, in our DFT code (244 atoms): 1,499 s on 16 vCPUs (AMD EPYC).", "r²SCAN single point of the host alone in the perfect supercell, with a search for lower electronic states, in our DFT code (243 atoms): 1,219 s on 16 vCPUs (AMD EPYC).", "RPBE single point of the defect in the perfect supercell, with a search for lower electronic states, in our DFT code (244 atoms): 714 s on 16 vCPUs (AMD EPYC).", "RPBE single point of the host alone in the perfect supercell, with a search for lower electronic states, in our DFT code (243 atoms): 890 s on 16 vCPUs (AMD EPYC)."]}